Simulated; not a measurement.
{"subject": "Segregation of S to the Σ5 (001) twist boundary of Rh (fcc)", "series": ["Guests at the Σ5 (001) twist boundary of Rh (fcc), in which the guest changes", "S at the grain boundaries of Rh (fcc), in which the boundary changes", "S at the Σ5 (001) twist boundary of fcc metals, in which the host changes"], "method": "Plane-wave PAW r²SCAN, at a cutoff of 450 eV, with no spin–orbit coupling, zero-point energy or entropy. The periodic cell has 150 sites and one guest for every 0.72 nm² of the boundary, 8.5 Å from its images. Its size is fixed, and its second boundary, whose atoms are held, is 13.6 Å away. The learned potential PET-MAD proposed forms at the boundary from 88 starts. r²SCAN relaxed 16 of those forms, mostly the likeliest to be lowest. The perfect crystal, in a cell of 108 sites, was searched likewise. The starts had the guest both on sites and in holes, and an atom that it replaces goes to the perfect crystal. The boundary has more symmetry than the whole cell, so some of the forms that were relaxed may be near copies. Only the lowest of any that match is listed. A guest beside a vacancy wasn't tried, and a large one may lie lower there. Relaxations ran to 0.015 eV/Å, looser than the program's default, on 5 k-points with a Gaussian smearing of 0.25 eV. Each energy is a single point on 27 k-points, at a smearing of 0.15 eV, with a search for lower electronic states, extrapolated to no smearing. In those the program solves a few k-points and interpolates to the rest, which isn't its default, and the search's trials take a coarser mesh. The other cells' meshes are about as dense. The other methods are such single points on r²SCAN's lowest structures, scaled to their own volume of Rh: PBEsol (360 eV, lengths × 0.9943) and RPBE (360 eV, lengths × 1.0142). Neighbours are an element's atoms up to 1.25 times as far as its nearest. A segregation energy is a form's energy less that of the guest's lowest form in the perfect crystal, so a negative one means that the boundary binds it. Whether the guest would dissolve or precipitate isn't tested.", "known_errors": "In our tests on 14 cases in metals, twice the area moved the lowest segregation energy by 0.04 eV on average (6% of the mean size, and at most 0.20 eV), and the change in the work of separation by 0.05 eV on average (5% of the mean size, and at most 0.39 eV). Harder searches on other potentials found a form over 0.05 eV lower, in the bulk or at the boundary, in none of 40 random cases, and on the faces in 1 of 40.", "lab_check": "This sort missed its lab check, of segregation energies in metals. Differences between guests' enthalpies in one metal were off by 0.43 eV, or 139% of their measured size. The median of three of our higher-energy boundaries stood for a polycrystal. Ours is the lowest site's energy at 0 K, while a measurement is made hot, and averages over many sites.", "clean_boundary": {"method": "r²SCAN", "crystal": "fcc", "sigma": 5, "disorientation_deg": 36.87, "energy_J_m2": 1.203, "excess_volume_A": 0.25, "work_of_separation_J_m2": 4.09, "roomiest_hole_radius_A": 2.0, "roomiest_hole_radius_in_the_bulk_A": 1.9, "repeat_in_coincidence_cells": 1, "found_by": "A search of 1,241 trials on interatomic potentials, ranked by the learned PET-MAD, varied the grains' slide, the boundary's number of atoms and its repeat, at the crystal's composition. r²SCAN relaxed the lowest candidates, and this is the lowest of those that ended soundly, or the simplest that ties with it. Another form lies within 3% of its energy."}, "in_the_perfect_crystal": [{"form": "in place of Rh", "r²SCAN": {"site_without_the_guest": {"neighbours": "12 Rh at a mean 2.69 Å", "Voronoi_volume_A3": 13.7}, "guest_off_that_site_A": 0.58, "guest_to_neighbours_A": {"Rh": [2.33, 2.33, 2.34, 2.34, 2.76, 2.76, 2.77, 2.77]}, "guest_Voronoi_volume_A3": 13.6, "largest_move_of_the_host_A": 0.03, "guest_Bader_charge_e": -0.33}}, {"form": "interstitial", "r²SCAN": {"nearest_site_of_the_clean_cell_A": 1.9, "guest_to_neighbours_A": {"Rh": [2.13, 2.13, 2.13, 2.13, 2.13, 2.13]}, "guest_Voronoi_volume_A3": 9.7, "largest_move_of_the_host_A": 0.23, "guest_Bader_charge_e": -0.2, "above_the_lowest_eV": 0.86}}], "at_the_boundary": [{"form": "in place of Rh, 0.8 Å from the plane", "r²SCAN": {"site_without_the_guest": {"neighbours": "10 Rh at a mean 2.65 Å", "Voronoi_volume_A3": 14.5}, "guest_off_that_site_A": 0.71, "guest_to_neighbours_A": {"Rh": [2.23, 2.27, 2.27, 2.3, 2.53]}, "guest_Voronoi_volume_A3": 14.0, "largest_move_of_the_host_A": 0.32, "guest_Bader_charge_e": -0.32, "segregation_energy_eV": -1.37}}], "lowest_form": {"segregation_energy_eV": {"r²SCAN": -1.37, "PBEsol": -1.34, "RPBE": -1.22}, "agreement": "The methods agree on the sign. In r²SCAN, PBEsol and RPBE the boundary binds the guest. They span 0.15 eV, or 11% of the largest."}, "cohesion": {"method": "The cell is parted at the weakest cut that was found for the clean boundary (others may be as weak) by 13 Å of vacuum, with a dipole correction, and relaxed. The change in the work of separation is the guest's energy on the faces less that in its lowest form at the boundary (Rice and Wang's measure), so a positive one strengthens it and a negative one embrittles it. This is ideal brittle parting, with no plasticity, and it matters only as far as the guest gathers there. r²SCAN relaxed 2 of the potential's forms on the faces.", "lab_check": "This sort passed its lab check, of the sign of a guest's effect on cohesion in metals. Most of those measurements are loose, and the size of the change is unchecked.", "with_the_guest_in_its_lowest_form_on_or_just_under_either_face": {"form": "added, 1.4 Å beyond the outermost plane of a face", "r²SCAN": {"guest_to_neighbours_A": {"Rh": [2.32, 2.32, 2.32, 2.32]}, "largest_move_of_the_host_A": 0.08, "guest_Bader_charge_e": -0.37, "change_in_work_function_eV": 0.09, "segregation_energy_eV": -4.1}, "change_in_work_of_separation_eV_per_guest": {"r²SCAN": -2.73, "PBEsol": -2.72, "RPBE": -2.57}, "at_this_coverage": {"r²SCAN": {"J_m2": -0.61, "percent_of_the_clean_work": -14.8}}, "agreement": "The methods agree on the sign. In r²SCAN, PBEsol and RPBE it lowers the work of separation of the boundary. They span 0.16 eV, or 6% of the largest."}, "with_the_guest_left_where_that_cut_finds_it": {"form": "1.4 Å beyond the outermost plane of a face, with one Rh site left empty on the other face", "r²SCAN": {"site_without_the_guest": {"neighbours": "8 Rh at a mean 2.66 Å"}, "guest_to_neighbours_A": {"Rh": [2.32, 2.32, 2.32, 2.32]}, "largest_move_of_the_host_A": 0.07, "guest_Bader_charge_e": -0.37, "change_in_work_function_eV": 0.09, "segregation_energy_eV": -3.47}, "change_in_work_of_separation_eV_per_guest": {"r²SCAN": -2.09, "PBEsol": -1.93, "RPBE": -1.98}, "at_this_coverage": {"r²SCAN": {"J_m2": -0.46, "percent_of_the_clean_work": -11.3}}, "agreement": "The methods agree on the sign. In r²SCAN, PBEsol and RPBE it lowers the work of this parting, which isn't the easiest. They span 0.16 eV, or 8% of the largest."}}, "structure": {"about": "The lowest form at the boundary, relaxed in r²SCAN, in Å, from the guest outwards. The boundary is normal to z.", "cell": [[6.009, 6.009, 0.0], [-6.009, 6.009, 0.0], [-1.795, 2.99, 29.013]], "atoms": "S 0.00 0.00 0.00; Rh -1.33 -0.68 -1.66; Rh 1.27 0.52 -1.80; Rh 1.76 -1.40 0.34; Rh 0.58 2.20 0.35; Rh 1.16 0.39 2.22; Rh -0.07 -2.02 2.17; Rh -1.26 1.61 2.18; Rh 3.00 0.98 0.34; Rh -3.02 0.94 0.30; Rh -1.83 -2.64 0.15; Rh -2.42 -0.81 2.16; Rh -0.05 2.94 -1.96; Rh -2.42 1.74 -1.97; Rh -0.02 -3.09 -1.93; Rh 2.42 -1.95 -1.99; Rh -1.83 3.40 0.10; Rh 0.59 -3.84 0.35; Rh -0.62 1.09 -3.76; Rh 0.57 -1.30 -3.75; Rh -0.65 -0.20 4.07; Rh 3.59 -0.82 2.17; Rh 2.40 2.81 2.18; Rh 3.63 1.72 -1.96; Rh -4.25 -1.40 0.36; Rh 2.40 -3.21 2.15; Rh -0.03 3.99 2.17; Rh -3.62 -1.94 -1.95; Rh 1.78 -1.41 4.07; Rh 0.57 2.21 4.07; Rh 1.79 2.29 -3.78; Rh -3.02 -0.11 -3.76; Rh 2.99 -0.10 -3.80; Rh -1.81 -2.48 -3.77; Rh -1.23 -4.40 2.17; Rh 2.99 1.01 4.07; Rh -4.83 0.47 -1.72; Rh -1.82 -2.60 4.08; Rh -3.02 1.01 4.08; Rh 4.76 -0.72 -1.96; Rh -4.82 0.40 2.20; Rh 5.41 -0.19 0.36; Rh -1.82 3.50 -3.83; Rh 1.77 -3.73 -3.78; Rh 0.58 -3.80 4.08; Rh -1.83 3.41 4.08; Rh 1.18 0.49 -5.67; Rh -1.22 -0.71 -5.67; Rh -4.23 -1.41 4.08; Rh 0.59 4.71 -3.78; Rh 1.18 0.41 5.97; Rh -0.60 -4.92 -3.77; Rh -0.03 -1.99 5.97; Rh -1.22 1.61 5.98; Rh 0.00 2.88 -5.68; Rh -2.42 1.67 -5.68; Rh 2.37 -1.92 -5.68; Rh -0.02 -3.12 -5.67; Rh -2.44 -0.79 5.97; Rh 3.59 1.69 -5.68; Rh -3.62 -1.91 -5.68; Rh 3.58 -0.80 5.97; Rh 2.38 2.81 5.98; Rh -0.63 5.81 4.08; Rh -0.01 4.02 5.97; Rh 4.80 -0.71 -5.69; Rh -1.23 -4.40 5.98; Rh -3.63 2.81 5.98; Rh -0.62 1.08 -7.58; Rh -4.84 0.42 5.97; Rh 0.58 -1.32 -7.58; Rh -0.62 -0.18 7.88; Rh 1.19 -5.52 -5.68; Rh 1.79 2.29 -7.58; Rh 2.98 -0.12 -7.58; Rh -3.03 -0.13 -7.58; Rh 1.78 -1.38 7.87; Rh -1.81 -2.53 -7.58; Rh 0.58 2.23 7.88; Rh 2.98 1.01 7.88; Rh -1.83 -2.59 7.87; Rh -3.03 1.02 7.88; Rh 1.79 -3.72 -7.58; Rh 0.58 -3.78 7.88; Rh -1.83 3.42 7.87; Rh 0.58 4.68 -7.58; Rh 4.19 -2.53 -7.58; Rh -4.23 -1.38 7.87; Rh -0.61 -4.93 -7.58; Rh 1.19 0.48 -9.48; Rh -1.23 -0.73 -9.48; Rh -0.62 5.83 7.88; Rh 1.18 0.43 9.77; Rh -0.02 2.86 -9.48; Rh -2.42 1.67 -9.48; Rh 2.39 -1.93 -9.48; Rh -0.03 -1.98 9.77; Rh -1.22 1.63 9.77; Rh -0.02 -3.14 -9.48; Rh -2.42 -0.77 9.77; Rh 3.59 1.67 -9.48; Rh -3.62 -1.94 -9.48; Rh 3.59 -0.77 9.78; Rh 2.38 2.82 9.78; Rh -0.03 4.03 9.78; Rh 4.78 -0.73 -9.48; Rh -1.22 -4.38 9.77; Rh -3.63 2.82 9.78; Rh -4.83 0.44 9.77; Rh 1.19 -5.53 -9.48; Rh 0.58 -1.34 -11.35; Rh -0.64 1.06 -11.39; Rh -0.62 -0.15 11.69; Rh 1.79 2.26 -11.39; Rh 2.99 -0.13 -11.39; Rh -3.02 -0.13 -11.39; Rh -1.83 -2.56 -11.40; Rh 1.78 -1.37 11.65; Rh 0.57 2.23 11.69; Rh -1.82 -2.58 11.69; Rh 3.00 1.04 11.69; Rh -3.01 1.04 11.69; Rh 1.79 -3.75 -11.40; Rh 0.58 4.67 -11.35; Rh -1.82 3.43 11.69; Rh 4.18 -2.56 -11.39; Rh -0.63 -4.95 -11.39; Rh 1.78 4.64 11.65; Rh -5.44 2.24 11.69; Rh -0.62 5.86 11.69; Rh 1.16 0.44 -13.21; Rh -1.21 -0.77 -13.21; Rh 0.00 2.87 -13.21; Rh 2.37 -1.93 -13.21; Rh 1.21 0.43 13.50; Rh 0.00 -3.14 -13.21; Rh 0.00 -1.94 13.51; Rh -2.44 -0.78 13.51; Rh -3.64 -1.93 -13.21; Rh -1.22 1.65 13.76; Rh 2.37 2.86 13.51; Rh 3.58 1.65 -13.46; Rh 4.80 -0.77 -13.21; Rh 0.00 4.07 13.51; Rh -3.64 2.86 13.51; Rh -4.80 0.43 13.50; Rh 1.16 -5.57 -13.21; Rh 3.58 -4.36 -13.46; Rh 4.79 1.65 13.76; Rh -2.44 5.23 13.51"}, "run_times": ["relaxations with the learned potential PET-MAD, which propose the guest's sites, 3 runs (108 to 150 atoms): 82 to 490 s each on 16 vCPUs (AMD EPYC).", "r²SCAN relaxation, 22 runs (108 to 150 atoms): 100 to 820 s each on 8 vCPUs (AMD EPYC, Intel Xeon).", "r²SCAN single point, with a search for lower electronic states, in the DFT code, 11 runs (108 to 151 atoms): 33 to 117 s each on one H200.", "r²SCAN single point, with a search for lower electronic states, in the DFT code (108 atoms): 38 s on one H100.", "PBEsol stresses of the perfect crystal, for its lattice, in the DFT code (1 atoms): 6 s on 16 vCPUs (AMD EPYC).", "PBEsol single point, with a search for lower electronic states, in the DFT code, 2 runs (108 atoms): 144 to 395 s each on 8 vCPUs (AMD EPYC).", "RPBE stresses of the perfect crystal, for its lattice, in the DFT code (1 atoms): 5 s on 16 vCPUs (AMD EPYC).", "RPBE single point, with a search for lower electronic states, in the DFT code, 2 runs (108 atoms): 247 to 441 s each on 8 vCPUs (AMD EPYC).", "r²SCAN relaxation, 6 runs (151 atoms): 175 to 258 s each on 16 vCPUs (AMD EPYC).", "r²SCAN single point, with a search for lower electronic states, in the DFT code (150 atoms): 2,001 s on 16 vCPUs (AMD EPYC).", "PBEsol single point, with a search for lower electronic states, in the DFT code, 5 runs (150 to 151 atoms): 29 to 48 s each on one H200.", "RPBE single point, with a search for lower electronic states, in the DFT code, 5 runs (150 to 151 atoms): 27 to 40 s each on one H200.", "r²SCAN relaxation, 4 runs (150 to 151 atoms): 13 to 28 s each on one H200."]}